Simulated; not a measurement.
{"material": "Pnma Ni₂Si(001) on P4₁2₁2 SiO₂(001)", "family": "metals on semiconductors and insulators", "design": {"substrate": "SiO2 P4_12_12", "film": "Ni2Si", "fit": 1}, "method": "One abrupt interface between two stoichiometric slabs in vacuum, at 0 K, with the film strained to the substrate. Indices are on the axes of each space group's standard setting. Each crystal was relaxed beforehand in r²SCAN+rVV10 in VASP. The learned potential PET-MAD ranked its faces and endings, and with D3 chose the arrangement, and but for magnetic metals and some other magnets set the film's thinning and inner displacements and each slab's far face, which DFT holds as they are. r²SCAN+rVV10 in our DFT code (PAW, 480 eV, dipole correction) relaxed up to 6 Å on each side of the interface, and the same atoms of each slab alone, for up to three pairs of endings. The values are those of the pair with the highest work of separation less the cost of its two cuts, which is the potential's less what the bare slabs gain in DFT. That pair's bare substrate is then looked up in a table, made once beforehand, of the slabs that this library's calculations relaxed for the same cut of that face. The lowest in the same cell and on the same k-mesh is taken, unless one on another mesh, or in a smaller cell that tiles this one, is clearly lower. Any with more paired anions is passed over. The table's slab is run as it stands, in this cell and on this k-mesh, and here it's 0.63 J/m² lower than the search's own. So the work of separation, the substrate's bare levels and the dipole are that slab's. The bare film is the search's own, and may not be its lowest. The field that carries the joined cell's band edges to the interface is still fitted with the search's own slab. Band edges are those of the unstrained bulk crystals in HSE06, plus any spin–orbit shift, lined up by the atoms' potentials in each slab's middle, and followed to the interface along any field there.", "check_against_measurements": {"summary": "The barriers were compared with published measurements on 249 pairs, whatever face was measured and with a pair's two barriers related by its measured gap, and were 0.45 eV off for electrons and 0.53 for holes (root mean square), with the largest misses on wide gaps. Their differences between two substrates under one metal beat predicting none, though for electrons only narrowly without the gaps of over 5 eV, but those between two metals on one substrate didn't: they were 0.44 eV off against 0.38, though 70% of those measured at 0.2 eV or more had the right sign. The works were compared with those of 62 pairs, mostly from liquid drops on ceramics or glass and then raised by 28% (the median by which the solid metals' calculated surface energies exceed their liquids' measured surface tensions), and were 0.76 J/m² too high on average, most of all on nitrides, SiC and diamond, and their differences were worse than predicting none (1.04 against 0.54 J/m²). The dipole is unchecked. Where two metals' barriers were calculated to differ by 0.65 eV or more, the measured difference was typically a third of that, so a ranking of metals is the calculation's, and may not hold in real contacts. The 25 electron barriers that were calculated at 0.6 eV or less, with 1.5 eV or more for holes, were 0.5 eV too low on average. About a fifth of the library was added after this comparison: most of its magnets, ordered alloys and semimetals, every crystal of over 24 atoms, and those with Pr, Nd or a noble gas. Eleven electron barriers with those metals, seven of them Cr's, were then 0.77 eV off, or 0.43 without Cr on BN, which was 2.2 eV too low. Three more were stopped unfinished.", "properties": {"electron barrier": {"bar": "missed, with an error in a change of substrate of 0.63 eV, against a bar of 0.40 and 1.31 for predicting no change", "least_change_taken_as_resolved": "0.65 eV"}, "hole barrier": {"bar": "missed, with an error in a change of substrate of 0.80 eV, against a bar of 0.40 and 1.71 for predicting no change", "least_change_taken_as_resolved": "0.8 eV"}}, "failed": {"a barrier's change between two metals on one substrate": "an error of 0.44 eV, against a bar of 0.40 and 0.38 for predicting no change", "work of separation": "an error in a change of 1.04 J/m², against a bar of 0.45 and 0.54 for predicting no change"}}, "known_limit": "Against measurements of liquid metals on crystals with a gap, this method's works of separation did worse than predicting no change. They are those of ideal, clean faces, and can be many times the measured ones, above all on diamond, SiC and nitrides.", "warnings": ["Nothing tests how far the two crystals would react in time, or whether this interface could be grown. Other faces, endings or oxygen contents can give very different values."], "caution": "Some of these results are doubtful; see the notes after them.", "substrate": {"formula": "SiO2", "space_group": "P4_12_12", "lattice_lengths_A": [4.954, 4.954, 6.855], "face": "(001)", "cells_in_the_ending": 1, "outer_planes_before_relaxing": "O, Si at 0.4 Å, O at 0.9 Å, O at 1.7 Å", "on_the_relaxed_bare_face": "each element's outermost atom lies at a depth of 0.0 Å for O and 1.1 Å for Si", "hse06_gap_eV": 7.56, "r2scan_rvv10_gap_without_spin_orbit_coupling_eV": 6.27, "spin_orbit_coupling_included": false, "bare_ionisation_energy_eV": null, "bare_electron_affinity_eV": null}, "film": {"formula": "Ni2Si", "space_group": "Pnma", "lattice_lengths_A": [4.913, 3.698, 6.996], "face": "(001)", "cells_in_the_ending": 1, "outer_planes_before_relaxing": "Si, Ni at 0.4 Å, Ni at 1.2 Å, Si at 1.6 Å", "on_the_relaxed_bare_face": "each element's outermost atom lies at a depth of 0.0 Å for Si and 0.3 Å for Ni", "note": "The lattice lengths are the unstrained crystal's, and the bare levels the strained film's.", "bare_work_function_eV": 4.97}, "fit": "4 cells of Ni₂Si(001) on 3 of SiO₂(001), with [100] along [100], in 73.6 Å² and 195 atoms; the film is strained by +0.8% and +0.5% in the plane and −0.3% along its normal", "values": {"electron_barrier_eV": 3.47, "hole_barrier_eV": 4.09, "work_of_separation_J_per_m2": 1.26, "shortest_distance_across_A": 1.65, "interface_dipole_eV": null}, "standard_errors": {"electron_barrier_eV": 0.2, "hole_barrier_eV": 0.2, "work_of_separation_J_per_m2": 0.13, "shortest_distance_across_A": 0.06, "interface_dipole_eV": null}, "definitions": {"electron_barrier_eV": "The substrate's conduction edge less the Fermi level.", "hole_barrier_eV": "The Fermi level less the substrate's valence edge.", "work_of_separation_J_per_m2": "The energy to part the interface into two relaxed slabs, with the film still strained.", "shortest_distance_across_A": "The shortest distance between an atom of the substrate and one of the film.", "interface_dipole_eV": "How far joining raises the film's levels against the substrate's, from where a common vacuum level puts them.", "standard_errors": "Rough allowances for tied endings or joined cells, a field in a slab, charge in r²SCAN's bands or a semimetal's gap on the k-mesh. They aren't statistical, and leave out the method's own error."}, "search": ["the learned potential PET-MAD, with D3's dispersion, relaxed 120 placings of 6 pairs of endings, and has a work of separation of 1.94 J/m² for this one, against its own bare slabs", "SiO₂ ends, before relaxing and in one cell of its face, in O, Si at 0.4 Å, O at 0.9 Å, O at 1.7 Å", "Ni₂Si ends, before relaxing and in one cell of its face, in Si, Ni at 0.4 Å, Ni at 1.2 Å, Si at 1.6 Å"], "other_endings": ["with Ni₂Si ending in Ni, Si at 0.6 Å, Ni at 1.0 Å, Ni at 1.9 Å, the search's own cells rank 0.12 J/m² behind in the same DFT, and that pair was taken no further", "with Ni₂Si ending in Ni, Si at 0.4 Å, Ni at 1.0 Å, Ni at 1.6 Å, the search's own cells rank 0.22 J/m² behind in the same DFT, and that pair was taken no further", "another pair of endings ties with the first, in this ranking or in the potential's alone, so its values could have come first"], "bonding": "shortest distance across 1.65 Å (Si–O, the film's atom first); contacts within 1.17 times their covalent radii and 0.7 Å of both atoms' shortest: Si–O 4.1 per nm² at 1.65–1.74 Å, Si–Si 2.7 per nm² at 2.28–2.35 Å, Ni–Si 1.4 per nm² at 2.37 Å", "structure": {"cell_A": [[4.954, 0.0, 0.0], [0.0, 14.861, 0.0], [0.0, 0.0, 46.08]], "symbols": "O Si O O Si O O Si O O Si O O Si O O Si O O Si O O Si O O Si O O Si O O Si O O Si O O Si O O Si O O Si O O Si O O Si O O Si O O Si O O Si O O Si O O Si O O Si O O Si O O Si O O Si O O Si O O Si O O Si O O Si O O Si O O Si O O Si O Ni Ni Si Ni Ni Si Ni Ni Si Ni Ni Si Ni Ni Si Ni Ni Si Ni Ni Si Ni Ni Si Ni Ni Si Ni Ni Si Ni Ni Si Ni Ni Si Ni Ni Si Ni Ni Si Ni Ni Si Ni Ni Si Ni Ni Si Ni Ni Si Ni Ni Si Ni Ni Si Ni Ni Si Ni Ni Si Ni Ni Si Ni Ni Si Ni Ni Si Ni Ni Si Ni Ni Si Ni Ni Si Ni Ni Si Ni Ni Si Ni Ni Si Ni Ni Si", "substrate_atoms": 99, "positions_from_the_learned_potential_A": [[4.17, 1.31, 7.02], [0.48, 0.94, 7.76], [1.1, 4.43, 7.93], [1.34, 1.92, 8.7], [1.53, 3.46, 9.15], [3.06, 3.67, 9.59], [0.59, 3.77, 10.43], [4.0, 3.99, 10.86], [3.79, 0.58, 11.3], [3.65, 3.05, 12.12], [3.44, 1.51, 12.57], [1.91, 1.3, 13.02], [4.38, 1.17, 13.83], [0.96, 0.96, 14.28], [1.17, 4.38, 14.73], [1.3, 1.91, 15.55], [1.51, 3.44, 16.0], [3.05, 3.65, 16.45], [0.57, 3.78, 17.26], [3.99, 3.99, 17.71], [3.78, 0.57, 18.16], [3.65, 3.05, 18.97], [3.44, 1.51, 19.42], [1.95, 1.21, 19.98], [4.42, 1.23, 20.69], [0.96, 0.97, 21.24], [1.1, 4.38, 21.52], [1.32, 1.98, 22.47], [1.54, 3.53, 22.81], [3.08, 3.85, 23.17], [0.61, 4.0, 24.1], [4.01, 4.5, 24.34], [4.19, 0.44, 24.97], [4.17, 6.26, 7.02], [0.48, 5.9, 7.76], [1.1, 9.39, 7.93], [1.34, 6.87, 8.7], [1.53, 8.41, 9.15], [3.06, 8.62, 9.59], [0.59, 8.73, 10.43], [4.0, 8.94, 10.86], [3.79, 5.53, 11.3], [3.65, 8.0, 12.12], [3.44, 6.47, 12.57], [1.91, 6.26, 13.02], [4.38, 6.13, 13.83], [0.96, 5.92, 14.28], [1.17, 9.34, 14.73], [1.3, 6.86, 15.55], [1.51, 8.39, 16.0], [3.05, 8.6, 16.45], [0.57, 8.73, 17.26], [3.99, 8.94, 17.71], [3.78, 5.52, 18.16], [3.65, 8.0, 18.97], [3.44, 6.47, 19.42], [1.89, 6.24, 19.82], [4.37, 6.18, 20.71], [0.96, 5.93, 21.09], [1.19, 9.28, 21.43], [1.43, 6.84, 22.34], [1.65, 8.4, 22.69], [3.19, 8.72, 23.05], [0.74, 8.76, 23.99], [4.12, 8.97, 24.37], [3.87, 6.12, 24.45], [4.17, 11.22, 7.02], [0.48, 10.85, 7.76], [1.1, 14.34, 7.93], [1.34, 11.82, 8.7], [1.53, 13.36, 9.15], [3.06, 13.58, 9.59], [0.59, 13.68, 10.43], [4.0, 13.9, 10.86], [3.79, 10.48, 11.3], [3.65, 12.95, 12.12], [3.44, 11.42, 12.57], [1.91, 11.21, 13.02], [4.38, 11.08, 13.83], [0.96, 10.87, 14.28], [1.17, 14.29, 14.73], [1.3, 11.82, 15.55], [1.51, 13.35, 16.0], [3.05, 13.56, 16.45], [0.57, 13.69, 17.26], [3.99, 13.9, 17.71], [3.78, 10.48, 18.16], [3.65, 12.95, 18.97], [3.44, 11.42, 19.42], [1.88, 11.21, 19.79], [4.36, 11.07, 20.7], [0.96, 10.83, 21.05], [1.01, 14.33, 21.83], [1.38, 11.73, 22.31], [1.4, 13.21, 22.93], [2.89, 13.52, 23.45], [0.4, 13.16, 24.21], [3.89, 13.66, 24.71], [3.99, 10.56, 24.79], [4.42, 2.1, 39.06], [1.98, 2.1, 38.59], [0.7, 3.95, 38.3], [3.4, 3.95, 37.76], [0.15, 2.1, 36.82], [2.84, 2.1, 36.51], [1.58, 3.96, 35.88], [4.05, 3.96, 35.28], [0.36, 2.1, 34.6], [2.65, 2.1, 34.24], [1.0, 3.95, 33.42], [3.28, 3.97, 33.05], [4.52, 2.1, 32.4], [2.05, 2.1, 31.79], [0.82, 3.97, 31.14], [3.49, 3.97, 30.81], [0.21, 2.11, 29.93], [2.86, 2.1, 29.65], [1.58, 4.01, 28.92], [4.06, 4.01, 28.45], [0.13, 2.13, 27.64], [2.44, 2.18, 27.46], [0.85, 3.94, 26.47], [3.21, 3.93, 26.38], [4.42, 13.24, 39.06], [1.98, 13.24, 38.59], [0.7, 0.24, 38.3], [3.4, 0.24, 37.76], [0.15, 13.24, 36.82], [2.84, 13.24, 36.51], [1.58, 0.24, 35.88], [4.05, 0.24, 35.28], [0.36, 13.24, 34.6], [2.65, 13.25, 34.24], [1.0, 0.24, 33.42], [3.28, 0.25, 33.05], [4.52, 13.25, 32.4], [2.05, 13.25, 31.79], [0.81, 0.24, 31.13], [3.48, 0.21, 30.77], [0.21, 13.24, 29.92], [2.88, 13.23, 29.43], [1.63, 0.23, 28.92], [4.09, 0.17, 28.34], [0.51, 13.23, 27.65], [2.89, 13.22, 26.83], [0.93, 0.32, 26.51], [3.17, 0.53, 26.32], [4.42, 9.53, 39.06], [1.98, 9.53, 38.59], [0.7, 11.38, 38.3], [3.4, 11.39, 37.76], [0.15, 9.53, 36.82], [2.84, 9.53, 36.51], [1.58, 11.39, 35.88], [4.05, 11.39, 35.28], [0.36, 9.53, 34.6], [2.65, 9.53, 34.24], [1.0, 11.38, 33.42], [3.28, 11.4, 33.05], [4.52, 9.53, 32.4], [2.05, 9.53, 31.79], [0.81, 11.39, 31.14], [3.48, 11.4, 30.75], [0.2, 9.53, 29.93], [2.86, 9.53, 29.56], [1.64, 11.39, 28.94], [4.11, 11.37, 28.26], [0.33, 9.47, 27.65], [2.6, 9.35, 27.3], [1.07, 11.31, 26.56], [3.27, 11.14, 26.16], [4.42, 5.81, 39.06], [1.98, 5.81, 38.59], [0.7, 7.67, 38.3], [3.4, 7.67, 37.76], [0.15, 5.81, 36.82], [2.84, 5.81, 36.51], [1.58, 7.67, 35.88], [4.05, 7.67, 35.28], [0.36, 5.81, 34.6], [2.65, 5.82, 34.24], [1.0, 7.67, 33.42], [3.28, 7.68, 33.05], [4.52, 5.82, 32.4], [2.05, 5.82, 31.79], [0.82, 7.68, 31.14], [3.49, 7.69, 30.79], [0.19, 5.84, 29.92], [2.84, 5.84, 29.61], [1.58, 7.67, 28.93], [4.06, 7.66, 28.34], [0.25, 5.82, 27.59], [2.54, 5.87, 27.34], [0.95, 7.63, 26.44], [3.59, 7.16, 25.79]], "relaxed_positions_A": [[4.17, 1.31, 7.02], [0.48, 0.94, 7.76], [1.1, 4.43, 7.93], [1.34, 1.92, 8.7], [1.53, 3.46, 9.15], [3.06, 3.67, 9.59], [0.59, 3.77, 10.43], [4.0, 3.99, 10.86], [3.79, 0.58, 11.3], [3.65, 3.05, 12.12], [3.44, 1.51, 12.57], [1.91, 1.3, 13.02], [4.38, 1.17, 13.83], [0.96, 0.96, 14.28], [1.17, 4.38, 14.73], [1.3, 1.91, 15.55], [1.51, 3.44, 16.0], [3.05, 3.65, 16.45], [0.57, 3.78, 17.26], [3.99, 3.99, 17.71], [3.78, 0.57, 18.16], [3.65, 3.05, 18.97], [3.44, 1.51, 19.42], [1.95, 1.21, 19.96], [4.42, 1.21, 20.68], [0.96, 0.97, 21.23], [1.13, 4.36, 21.44], [1.34, 1.98, 22.45], [1.53, 3.54, 22.77], [3.06, 3.9, 23.16], [0.58, 4.03, 24.01], [4.0, 4.5, 24.34], [4.03, 0.49, 24.84], [4.17, 6.26, 7.02], [0.48, 5.9, 7.76], [1.1, 9.39, 7.93], [1.34, 6.87, 8.7], [1.53, 8.41, 9.15], [3.06, 8.62, 9.59], [0.59, 8.73, 10.43], [4.0, 8.94, 10.86], [3.79, 5.53, 11.3], [3.65, 8.0, 12.12], [3.44, 6.47, 12.57], [1.91, 6.26, 13.02], [4.38, 6.13, 13.83], [0.96, 5.92, 14.28], [1.17, 9.34, 14.73], [1.3, 6.86, 15.55], [1.51, 8.39, 16.0], [3.05, 8.6, 16.45], [0.57, 8.73, 17.26], [3.99, 8.94, 17.71], [3.78, 5.52, 18.16], [3.65, 8.0, 18.97], [3.44, 6.47, 19.42], [1.88, 6.26, 19.79], [4.36, 6.16, 20.71], [0.96, 5.92, 21.06], [1.2, 9.25, 21.37], [1.42, 6.82, 22.32], [1.63, 8.39, 22.66], [3.18, 8.7, 23.01], [0.71, 8.78, 23.93], [4.09, 8.94, 24.34], [3.9, 6.12, 24.51], [4.17, 11.22, 7.02], [0.48, 10.85, 7.76], [1.1, 14.34, 7.93], [1.34, 11.82, 8.7], [1.53, 13.36, 9.15], [3.06, 13.58, 9.59], [0.59, 13.68, 10.43], [4.0, 13.9, 10.86], [3.79, 10.48, 11.3], [3.65, 12.95, 12.12], [3.44, 11.42, 12.57], [1.91, 11.21, 13.02], [4.38, 11.08, 13.83], [0.96, 10.87, 14.28], [1.17, 14.29, 14.73], [1.3, 11.82, 15.55], [1.51, 13.35, 16.0], [3.05, 13.56, 16.45], [0.57, 13.69, 17.26], [3.99, 13.9, 17.71], [3.78, 10.48, 18.16], [3.65, 12.95, 18.97], [3.44, 11.42, 19.42], [1.88, 11.24, 19.79], [4.36, 11.05, 20.69], [0.96, 10.82, 21.04], [1.04, 14.31, 21.81], [1.32, 11.71, 22.32], [1.4, 13.2, 22.93], [2.92, 13.42, 23.41], [0.42, 13.23, 24.22], [3.88, 13.68, 24.68], [3.94, 10.52, 24.77], [4.44, 2.08, 39.13], [2.0, 2.08, 38.66], [0.72, 3.94, 38.37], [3.42, 3.94, 37.83], [0.16, 2.08, 36.89], [2.86, 2.08, 36.58], [1.59, 3.94, 35.95], [4.07, 3.94, 35.35], [0.38, 2.08, 34.67], [2.67, 2.09, 34.31], [1.01, 3.93, 33.49], [3.3, 3.95, 33.12], [4.54, 2.09, 32.47], [2.07, 2.09, 31.86], [0.81, 3.95, 31.23], [3.51, 3.96, 30.88], [0.24, 2.09, 29.98], [2.92, 2.08, 29.72], [1.64, 3.98, 29.07], [4.1, 3.99, 28.46], [0.2, 2.11, 27.68], [2.49, 2.15, 27.51], [0.93, 3.95, 26.63], [3.25, 3.9, 26.41], [4.44, 13.22, 39.13], [2.0, 13.23, 38.66], [0.72, 0.22, 38.37], [3.42, 0.22, 37.83], [0.16, 13.23, 36.89], [2.86, 13.23, 36.58], [1.59, 0.22, 35.95], [4.07, 0.22, 35.35], [0.38, 13.22, 34.67], [2.67, 13.23, 34.31], [1.01, 0.22, 33.49], [3.3, 0.23, 33.12], [4.54, 13.23, 32.47], [2.07, 13.23, 31.86], [0.81, 0.22, 31.22], [3.51, 0.18, 30.85], [0.24, 13.22, 29.98], [2.95, 13.22, 29.45], [1.67, 0.21, 29.07], [4.14, 0.16, 28.37], [0.58, 13.22, 27.72], [3.03, 13.22, 26.84], [1.08, 0.27, 26.68], [3.28, 0.55, 26.32], [4.44, 9.51, 39.13], [2.0, 9.51, 38.66], [0.72, 11.37, 38.37], [3.42, 11.37, 37.83], [0.16, 9.51, 36.89], [2.86, 9.51, 36.58], [1.59, 11.37, 35.95], [4.07, 11.37, 35.35], [0.38, 9.51, 34.67], [2.67, 9.52, 34.31], [1.01, 11.36, 33.49], [3.3, 11.38, 33.12], [4.54, 9.52, 32.47], [2.07, 9.52, 31.86], [0.81, 11.37, 31.22], [3.51, 11.4, 30.83], [0.23, 9.52, 29.98], [2.91, 9.52, 29.63], [1.68, 11.39, 29.06], [4.14, 11.36, 28.3], [0.35, 9.47, 27.67], [2.6, 9.39, 27.41], [1.13, 11.33, 26.67], [3.31, 11.12, 26.18], [4.44, 5.79, 39.13], [2.0, 5.8, 38.66], [0.72, 7.65, 38.37], [3.42, 7.65, 37.83], [0.16, 5.8, 36.89], [2.86, 5.8, 36.58], [1.59, 7.65, 35.95], [4.07, 7.66, 35.35], [0.38, 5.79, 34.67], [2.67, 5.8, 34.31], [1.01, 7.65, 33.49], [3.3, 7.67, 33.12], [4.54, 5.8, 32.47], [2.07, 5.8, 31.86], [0.81, 7.67, 31.22], [3.51, 7.67, 30.85], [0.22, 5.82, 29.99], [2.9, 5.82, 29.66], [1.63, 7.66, 29.04], [4.09, 7.65, 28.31], [0.31, 5.82, 27.67], [2.57, 5.84, 27.4], [1.05, 7.61, 26.55], [3.56, 7.2, 25.83]], "largest_force_eV_per_A": 0.055}, "notes_on_the_results": {"warnings": ["Alone, the slab of SiO₂ has rearranged, moving an atom of O by 2.5 Å. Its bare levels are that slab's, and the work is measured against it.", "The method joins the film to the table's slab again only where under 0.5 J/m² of work is left, so this joined cell is the search's own, and may not be the lowest. A lower one would have a higher work, and could have another line-up and dipole.", "The comparison with measurements had each search's own bare slabs and joined cell, so it doesn't test a work that is found this way."], "why_null": "Values of bare_ionisation_energy_eV, bare_electron_affinity_eV and interface_dipole_eV that aren't known to be sound are left out."}, "run_times": ["structure search with the learned potential PET-MAD and D3 (195 atoms): 888 s on 16 vCPUs (AMD EPYC).", "r²SCAN+rVV10 potentials and edges of a bulk crystal in our DFT code (12 atoms): 4 s on 16 vCPUs (AMD EPYC).", "HSE06 band edges of a bulk crystal in our DFT code (12 atoms): 8 s on 16 vCPUs (AMD EPYC).", "r²SCAN+rVV10 relaxation of a slab in our DFT code, 7 runs (96 to 195 atoms): 131 to 1,052 s each on 16 vCPUs (AMD EPYC, Intel Xeon).", "r²SCAN+rVV10 single point of a slab in our DFT code, 7 runs (96 to 195 atoms): 73 to 587 s each on 16 vCPUs (Intel Xeon).", "r²SCAN+rVV10 single point of the table's slab in our DFT code (99 atoms): 111 s on 16 vCPUs (Intel Xeon).", "HSE06 band edges of SiO₂, at listed points and over the zone, in our DFT code (12 atoms): 13 s on 16 vCPUs (AMD EPYC)."]}